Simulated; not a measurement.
{"material": "Fm-3m MnSe(100) on P-4m2 Ga₂AsP(001) [zincblende (100)]", "family": "junctions of semiconductors and insulators", "design": {"substrate": "Ga2AsP", "film": "MnSe", "fit": 1}, "method": "One abrupt interface between two stoichiometric slabs in vacuum, at 0 K, with the film strained to the substrate. Indices are on the axes of each space group's standard setting. Each crystal was relaxed beforehand in r²SCAN+rVV10 in VASP. The learned potential PET-MAD ranked its faces and endings, and with D3 chose the arrangement, and but for magnetic metals and some other magnets set the film's thinning and inner displacements and each slab's far face, which DFT holds as they are. r²SCAN+rVV10 in our DFT code (PAW, 480 eV, dipole correction) relaxed up to 6 Å on each side of the interface, and the same atoms of each slab alone, for up to three pairs of endings. The values are those of the pair with the highest work of separation less the cost of its two cuts, which is the potential's less what the bare slabs gain in DFT. A further search with PET-MAD and D3 then tried Ga₂AsP(001) with endings that keep alternate atoms of a plane, as on a chessboard. Its best pair of endings was relaxed in the same way, with its next if that was within 0.5 J/m², unless the potential put them over 1.5 J/m² behind the first search's best. They're ranked against single points of the first search's leading pair on that build, whose relaxed bare film they use where they share it. In that ranking the cuts' costs are from the bare slabs' DFT energies. Any lead of under 0.4 J/m² then counts as a tie, as does one against a further pair that rests on the cost of a slab whose two faces are unlike. Band edges are those of the unstrained bulk crystals in HSE06, plus any spin–orbit shift, lined up by the atoms' potentials in each slab's middle, and followed to the interface along any field there. The spin–orbit shifts of Ga₂AsP and MnSe are from r²SCAN in VASP.", "check_against_measurements": {"summary": "The valence offsets were compared with published measurements on 103 pairs, whatever face was measured, and the conduction offsets on 40, many of them derived from measured gaps. They were 0.91 and 0.93 eV off (root mean square). Half of the valence offsets were within 0.38 eV, but 19 missed by over 1 eV, and the worst by 3.9 eV. Sorted afterwards, those with a face that is said to be made neutral by a partly filled plane, or with a warning of a field, did no better than predicting no change, and those with a gap of over 6 eV were about 1.2 eV off. The work and the dipole are unchecked. About a fifth of the library was added after this comparison: most of its magnets, ordered alloys and semimetals, every crystal of over 24 atoms, and those with Pr, Nd or a noble gas.", "properties": {"valence offset": {"bar": "missed, with a mean error in a change of 0.92 eV, against a bar of 0.35 and 1.76 for predicting no change", "least_change_taken_as_resolved": "0.95 eV"}, "conduction offset": {"bar": "missed, with a mean error in a change of 0.70 eV, against a bar of 0.35 and 1.42 for predicting no change", "least_change_taken_as_resolved": "0.95 eV"}}}, "known_limit": "Our DFT code often warns that a k-mesh, which is shifted off Γ, lacks the crystal's symmetry. For 107 bulk crystals with that warning, the HSE06 gaps were within 0.1 eV of VASP's. Its effect on the slabs is untested.", "warnings": ["HSE06 can miss a magnet's gap by over 1 eV. It makes those of iron(III)'s and chromium(III)'s oxides too wide, and those of manganese(II)'s compounds too narrow.", "Under this face, Ga₂AsP's ordered cell has planes with unlike shares of As and P, where a random alloy's are alike. So its bare levels and the values belong to this ordering and ending, and needn't be the alloy's.", "Ga₂AsP is a small ordered cell, which stands for a crystal whose mixed atoms are usually disordered. Its gap and band edges may differ from a random one's by a few tenths of an eV.", "Nothing tests how far the two crystals would react in time, or whether this interface could be grown. Other faces, endings or oxygen contents can give very different values."], "caution": "Some of these results are doubtful; see the notes after them.", "substrate": {"formula": "Ga2AsP", "space_group": "P-4m2", "lattice_lengths_A": [3.912, 3.912, 5.561], "face": "(001)", "cells_in_the_ending": 2, "outer_planes_before_relaxing": "Ga, P₂ at 1.3 Å, Ga₂ at 2.7 Å", "on_the_relaxed_bare_face": "each element's outermost atom lies at a depth of 0.0 Å for Ga, 0.2 Å for P and 3.1 Å for As", "hse06_gap_eV": 1.76, "r2scan_rvv10_gap_without_spin_orbit_coupling_eV": 1.45, "spin_orbit_coupling_included": true, "bare_ionisation_energy_eV": 5.08, "bare_electron_affinity_eV": 3.32}, "film": {"formula": "MnSe", "space_group": "Fm-3m", "lattice_lengths_A": [5.398, 5.398, 5.398], "face": "(100)", "cells_in_the_ending": 1, "outer_planes_before_relaxing": "Mn₂Se₂, Mn₂Se₂ at 2.7 Å", "on_the_relaxed_bare_face": "each element's outermost atom lies at a depth of 0.0 Å for Se and 0.2 Å for Mn", "space_group_note": "The group is that without the spins. The cell was relaxed in a magnetic order of lower symmetry.", "note": "The lattice lengths are the unstrained crystal's, and the bare levels the strained film's.", "hse06_gap_eV": 2.2, "r2scan_rvv10_gap_without_spin_orbit_coupling_eV": 1.45, "spin_orbit_coupling_included": true, "bare_ionisation_energy_eV": 4.93, "bare_electron_affinity_eV": 2.73}, "fit": "2 cells of MnSe(100) on 4 of Ga₂AsP(001), with [011] along [010], in 61.2 Å² and 136 atoms; the film is strained by +2.5% and +2.4% in the plane and −1.1% along its normal", "values": {"valence_offset_eV": -0.37, "conduction_offset_eV": 0.07, "work_of_separation_J_per_m2": 1.17, "shortest_distance_across_A": 2.58, "interface_dipole_eV": -0.52, "alignment": "between types I and II, as the two conduction edges are nearly level"}, "standard_errors": {"work_of_separation_J_per_m2": 0.08, "valence_offset_eV": 0.02, "conduction_offset_eV": 0.02, "interface_dipole_eV": 0.05, "shortest_distance_across_A": 0.06}, "definitions": {"valence_offset_eV": "The film's valence edge less the substrate's.", "conduction_offset_eV": "The film's conduction edge less the substrate's.", "work_of_separation_J_per_m2": "The energy to part the interface into two relaxed slabs, with the film still strained.", "shortest_distance_across_A": "The shortest distance between an atom of the substrate and one of the film.", "interface_dipole_eV": "How far joining raises the film's levels against the substrate's, from where a common vacuum level puts them.", "standard_errors": "Rough allowances for tied endings, a field in a slab, charge in r²SCAN's bands or a semimetal's gap on the k-mesh. They aren't statistical, and leave out the method's own error."}, "search": ["the learned potential PET-MAD, with D3's dispersion, relaxed 32 placings of 2 pairs of endings in its first search and 32 more in its further one, and has a work of separation of 1.03 J/m² for the reported placing", "Ga₂AsP(001) is made neutral by a partly filled outer plane, and ends, before relaxing and in 2 cells of its face, in Ga, P₂ at 1.3 Å, Ga₂ at 2.7 Å", "MnSe ends, before relaxing and in one cell of its face, in Mn₂Se₂, Mn₂Se₂ at 2.7 Å", "Ga₂AsP's indices are on its ordered cell's axes, and its (001) is the (100) face of its parent zincblende", "the potential has no spin, and was given Mg in place of Mn"], "other_endings": null, "bonding": "shortest distance across 2.58 Å (Mn–P, the film's atom first); contacts within 1.17 times their covalent radii and 0.7 Å of both atoms' shortest: Mn–P 6.5 per nm² at 2.58 Å, Se–Ga 6.5 per nm² at 2.66–2.67 Å, Mn–Ga 6.5 per nm² at 2.91 Å", "magnetism": ["bulk MnSe is antiferromagnetic, with 4.4 µB on Mn, which came lowest from 3 collinear starts in VASP's r²SCAN before it was relaxed, by 59 meV for each magnetic atom; longer and non-collinear orders weren't tried, and the real crystal's may differ", "in our DFT code's spheres, which differ from VASP's, its magnetic atoms nearest the interface have 4.3 µB on Mn, against 4.4 µB on Mn at the bare face; inside the slab they have 4.4 µB on Mn", "MnSe's cells are counted as magnetic ones, and its slab's moments needn't cancel", "MnSe's spin–orbit shifts are for one arbitrary direction of its spins", "with spins started as in the bulk, the joined cell has 0.0 µB, and its parts 0.0"], "moments_of_the_structures_atoms_bohr_magnetons": [-0.0, 0.0, 0.0, -0.0, -0.0, -0.0, -0.0, -0.0, 0.0, -0.0, 0.0, -0.0, -0.0, 0.0, 0.0, 0.0, -0.0, 0.0, -0.0, 0.0, 0.0, -0.0, -0.0, -0.0, 0.0, -0.0, 0.0, -0.0, -0.0, 0.01, 0.01, -0.0, -0.0, 0.0, 0.0, -0.0, -0.0, 0.0, 0.0, 0.0, -0.0, 0.0, -0.0, 0.0, 0.0, -0.0, -0.0, -0.0, 0.0, -0.0, 0.0, -0.0, -0.0, 0.0, 0.0, 0.0, -0.0, 0.0, -0.0, 0.0, 0.0, -0.01, -0.01, 0.0, 4.38, 0.01, -4.38, -0.01, 4.41, -0.01, -4.41, 0.01, 4.37, 0.0, -4.37, -0.0, 4.37, -0.0, -4.37, 0.0, 4.37, 0.0, -4.37, -0.0, 4.37, -0.0, -4.37, 0.0, 4.37, -0.0, -4.37, 0.0, 4.35, -0.01, -4.36, 0.01, 4.28, -0.01, -4.28, 0.01, 4.38, 0.01, -4.38, -0.01, 4.41, -0.01, -4.41, 0.01, 4.37, 0.0, -4.37, -0.0, 4.37, -0.0, -4.37, 0.0, 4.37, 0.0, -4.37, -0.0, 4.37, -0.0, -4.37, 0.0, 4.37, -0.0, -4.37, 0.0, 4.36, -0.01, -4.35, 0.01, 4.28, -0.01, -4.28, 0.01], "structure": {"cell_A": [[0.0, 7.824, 0.0], [-7.824, 0.0, 0.0], [0.0, 0.0, 57.6]], "symbols": "Ga As As Ga Ga P P Ga Ga As As Ga Ga P P Ga Ga As As Ga Ga P P Ga Ga As As Ga Ga P P Ga Ga As As Ga Ga P P Ga Ga As As Ga Ga P P Ga Ga As As Ga Ga P P Ga Ga As As Ga Ga P P Ga Mn Se Mn Se Mn Se Mn Se Mn Se Mn Se Mn Se Mn Se Mn Se Mn Se Mn Se Mn Se Mn Se Mn Se Mn Se Mn Se Mn Se Mn Se Mn Se Mn Se Mn Se Mn Se Mn Se Mn Se Mn Se Mn Se Mn Se Mn Se Mn Se Mn Se Mn Se Mn Se Mn Se Mn Se Mn Se Mn Se", "substrate_atoms": 64, "positions_from_the_learned_potential_A": [[-1.96, 3.92, 6.86], [-0.32, 0.0, 6.98], [-7.5, 3.92, 6.97], [-7.82, 5.87, 8.5], [-0.0, 1.96, 8.5], [-5.87, 1.95, 9.88], [-5.87, 5.88, 9.88], [-5.87, 3.91, 11.21], [-1.96, 3.91, 11.21], [0.0, 0.0, 12.65], [0.0, 3.91, 12.65], [0.0, 5.87, 14.09], [0.0, 1.96, 14.09], [-5.87, 1.96, 15.43], [-5.87, 5.87, 15.43], [-5.87, 3.91, 16.77], [-1.96, 3.91, 16.77], [0.0, 0.0, 18.21], [0.0, 3.91, 18.21], [0.0, 5.87, 19.65], [0.0, 1.96, 19.65], [-5.87, 1.96, 20.99], [-5.87, 5.87, 20.99], [-5.87, 3.91, 22.32], [-1.95, 3.91, 22.34], [-0.01, 7.82, 23.75], [-7.81, 3.91, 23.75], [-0.0, 5.87, 25.2], [-7.82, 1.95, 25.2], [-5.87, 1.76, 26.55], [-5.87, 6.05, 26.54], [-5.87, 3.9, 27.22], [-5.87, 0.0, 6.86], [-4.23, 3.92, 6.98], [-3.59, 0.01, 6.97], [-3.91, 1.96, 8.5], [-3.91, 5.87, 8.5], [-1.96, 5.86, 9.88], [-1.95, 1.96, 9.88], [-1.96, 0.0, 11.21], [-5.87, 0.0, 11.21], [-3.91, 3.91, 12.65], [-3.91, 0.0, 12.65], [-3.91, 1.96, 14.09], [-3.91, 5.87, 14.09], [-1.96, 5.87, 15.43], [-1.96, 1.96, 15.43], [-1.96, 0.0, 16.77], [-5.87, 0.0, 16.77], [-3.91, 3.91, 18.21], [-3.91, 0.0, 18.21], [-3.91, 1.96, 19.65], [-3.91, 5.87, 19.65], [-1.96, 5.87, 20.99], [-1.96, 1.96, 20.99], [-1.95, 0.0, 22.32], [-5.87, 0.0, 22.34], [-3.92, 3.91, 23.75], [-3.9, 7.82, 23.75], [-3.91, 1.95, 25.2], [-3.91, 5.87, 25.2], [-1.96, 5.67, 26.55], [-1.96, 2.14, 26.54], [-1.96, 7.82, 27.22], [-5.89, 5.87, 50.54], [-3.93, 3.91, 50.74], [-1.97, 5.87, 50.54], [-0.02, 3.91, 50.74], [-3.93, 3.91, 48.02], [-1.97, 5.86, 47.92], [-0.02, 3.91, 48.02], [-5.89, 5.86, 47.92], [-1.97, 5.87, 45.25], [-0.02, 3.91, 45.25], [-5.89, 5.87, 45.25], [-3.93, 3.91, 45.25], [-0.01, 3.91, 42.59], [-5.88, 5.87, 42.59], [-3.92, 3.91, 42.59], [-1.97, 5.87, 42.59], [-5.88, 5.87, 39.92], [-3.92, 3.91, 39.92], [-1.96, 5.87, 39.92], [-0.01, 3.91, 39.92], [-3.92, 3.91, 37.25], [-1.96, 5.87, 37.25], [-0.0, 3.91, 37.25], [-5.87, 5.87, 37.25], [-1.95, 5.87, 34.58], [-7.82, 3.91, 34.58], [-5.87, 5.87, 34.58], [-3.91, 3.91, 34.58], [-7.74, 3.91, 31.9], [-5.87, 5.92, 31.86], [-3.99, 3.91, 31.9], [-1.96, 5.8, 31.86], [-5.87, 6.1, 29.2], [-4.04, 3.91, 29.18], [-1.96, 2.19, 29.2], [-7.7, 3.9, 29.18], [-5.89, 1.96, 50.54], [-3.93, 7.82, 50.74], [-1.97, 1.96, 50.54], [-0.02, 7.82, 50.74], [-3.93, 0.0, 48.02], [-1.97, 1.95, 47.92], [-0.02, 0.0, 48.02], [-5.89, 1.95, 47.92], [-1.97, 1.96, 45.25], [-0.02, 7.82, 45.25], [-5.89, 1.96, 45.25], [-3.93, 7.82, 45.25], [-0.01, 7.82, 42.59], [-5.88, 1.96, 42.59], [-3.92, 7.82, 42.59], [-1.97, 1.96, 42.59], [-5.88, 1.96, 39.92], [-3.92, 7.82, 39.92], [-1.96, 1.96, 39.92], [-0.01, 7.82, 39.92], [-3.92, 7.82, 37.25], [-1.96, 1.96, 37.25], [-0.0, 7.82, 37.25], [-5.87, 1.96, 37.25], [-1.95, 1.96, 34.58], [-7.82, 7.82, 34.58], [-5.87, 1.96, 34.58], [-3.91, 7.82, 34.58], [-0.08, 7.82, 31.9], [-5.87, 1.89, 31.86], [-3.83, 7.82, 31.9], [-1.96, 2.01, 31.86], [-5.87, 1.71, 29.2], [-3.78, 7.82, 29.18], [-1.96, 5.62, 29.2], [-0.13, 7.82, 29.18]], "relaxed_positions_A": [[-1.96, 3.92, 6.86], [-0.32, 0.0, 6.98], [-7.5, 3.92, 6.97], [-7.82, 5.87, 8.5], [-0.0, 1.96, 8.5], [-5.87, 1.95, 9.88], [-5.87, 5.88, 9.88], [-5.87, 3.91, 11.21], [-1.96, 3.91, 11.21], [0.0, 0.0, 12.65], [0.0, 3.91, 12.65], [0.0, 5.87, 14.09], [0.0, 1.96, 14.09], [-5.87, 1.96, 15.43], [-5.87, 5.87, 15.43], [-5.87, 3.91, 16.77], [-1.96, 3.91, 16.77], [0.0, 0.0, 18.21], [0.0, 3.91, 18.21], [0.0, 5.87, 19.65], [0.0, 1.96, 19.65], [-5.87, 1.96, 20.99], [-5.87, 5.87, 20.99], [-5.87, 3.91, 22.33], [-1.96, 3.91, 22.34], [-0.01, 7.82, 23.78], [-7.81, 3.91, 23.77], [-0.0, 5.86, 25.23], [-7.83, 1.95, 25.23], [-5.87, 1.75, 26.59], [-5.87, 6.07, 26.59], [-5.87, 3.91, 27.28], [-5.87, 0.0, 6.86], [-4.23, 3.92, 6.98], [-3.59, 0.01, 6.97], [-3.91, 1.96, 8.5], [-3.91, 5.87, 8.5], [-1.96, 5.86, 9.88], [-1.95, 1.96, 9.88], [-1.96, 0.0, 11.21], [-5.87, 0.0, 11.21], [-3.91, 3.91, 12.65], [-3.91, 0.0, 12.65], [-3.91, 1.96, 14.09], [-3.91, 5.87, 14.09], [-1.96, 5.87, 15.43], [-1.96, 1.96, 15.43], [-1.96, 0.0, 16.77], [-5.87, 0.0, 16.77], [-3.91, 3.91, 18.21], [-3.91, 0.0, 18.21], [-3.91, 1.96, 19.65], [-3.91, 5.87, 19.65], [-1.96, 5.87, 20.99], [-1.96, 1.96, 20.99], [-1.96, -0.0, 22.33], [-5.87, -0.0, 22.34], [-3.92, 3.91, 23.77], [-3.9, 7.82, 23.77], [-3.91, 1.95, 25.23], [-3.91, 5.86, 25.23], [-1.96, 5.66, 26.59], [-1.96, 2.16, 26.59], [-1.95, 7.82, 27.28], [-5.91, 5.87, 50.46], [-3.95, 3.91, 50.67], [-1.99, 5.87, 50.46], [-0.04, 3.91, 50.67], [-3.95, 3.91, 47.95], [-1.99, 5.86, 47.85], [-0.04, 3.91, 47.95], [-5.91, 5.86, 47.85], [-1.99, 5.87, 45.18], [-0.04, 3.91, 45.18], [-5.91, 5.87, 45.18], [-3.95, 3.91, 45.18], [-0.03, 3.91, 42.51], [-5.9, 5.87, 42.51], [-3.95, 3.91, 42.51], [-1.99, 5.87, 42.51], [-5.9, 5.87, 39.84], [-3.94, 3.91, 39.84], [-1.98, 5.87, 39.84], [-0.03, 3.91, 39.84], [-3.94, 3.91, 37.17], [-1.98, 5.87, 37.17], [-0.02, 3.91, 37.17], [-5.89, 5.87, 37.17], [-1.98, 5.87, 34.5], [-7.84, 3.91, 34.5], [-5.89, 5.87, 34.5], [-3.93, 3.91, 34.5], [-7.72, 3.91, 31.85], [-5.88, 5.93, 31.83], [-4.02, 3.91, 31.85], [-1.96, 5.8, 31.83], [-5.85, 6.12, 29.16], [-4.02, 3.91, 29.2], [-1.94, 2.21, 29.16], [-7.72, 3.91, 29.2], [-5.91, 1.95, 50.46], [-3.95, 7.82, 50.67], [-1.99, 1.96, 50.46], [-0.04, 7.82, 50.67], [-3.95, -0.0, 47.95], [-1.99, 1.95, 47.85], [-0.04, -0.0, 47.95], [-5.91, 1.95, 47.85], [-1.99, 1.95, 45.18], [-0.04, 7.82, 45.18], [-5.91, 1.95, 45.18], [-3.95, 7.82, 45.18], [-0.03, 7.82, 42.51], [-5.9, 1.95, 42.51], [-3.95, 7.82, 42.51], [-1.99, 1.95, 42.51], [-5.9, 1.95, 39.84], [-3.94, 7.82, 39.84], [-1.98, 1.95, 39.84], [-0.03, 7.82, 39.84], [-3.94, 7.82, 37.17], [-1.98, 1.95, 37.17], [-0.02, 7.82, 37.17], [-5.89, 1.95, 37.17], [-1.98, 1.95, 34.5], [-7.84, 7.82, 34.5], [-5.89, 1.95, 34.5], [-3.93, 7.82, 34.5], [-0.1, 7.82, 31.85], [-5.88, 1.89, 31.83], [-3.81, 7.82, 31.85], [-1.96, 2.02, 31.83], [-5.86, 1.69, 29.16], [-3.8, 7.82, 29.2], [-1.94, 5.6, 29.16], [-0.11, 7.82, 29.2]], "largest_force_eV_per_A": 0.036}, "notes_on_the_results": {"warnings": ["Ga₂AsP's bare levels, and so the dipole, are those of its partly filled plane, and may be far from a real surface's. So may the line-up, where the crystals hardly bond.", "Another arrangement ties with the reported one, so its values could have come first."], "why_null": "Values of other_endings that aren't known to be sound are left out."}, "run_times": ["structure search with the learned potential PET-MAD and D3 (136 atoms): 212 s on 16 vCPUs (AMD EPYC).", "r²SCAN+rVV10 potentials and edges of a bulk crystal in our DFT code, 2 runs (4 atoms): 7 to 10 s each on 16 vCPUs (AMD EPYC, Intel Xeon).", "HSE06 band edges of a bulk crystal in our DFT code, 2 runs (4 atoms): 6 to 18 s each on 16 vCPUs (AMD EPYC).", "r²SCAN+rVV10 relaxation of a slab in our DFT code, 5 runs (64 to 136 atoms): 43 to 650 s each on 16 vCPUs (AMD EPYC, Intel Xeon).", "r²SCAN+rVV10 single point of a slab in our DFT code, 2 runs (136 atoms): 272 to 371 s each on 60 vCPUs (AMD EPYC, Intel Xeon).", "r²SCAN+rVV10 single point of a slab in our DFT code, 3 runs (64 to 72 atoms): 50 to 236 s each on 16 vCPUs (AMD EPYC, Intel Xeon).", "structure search with the learned potential PET-MAD and D3 (136 atoms): 265 s on 16 vCPUs (AMD EPYC).", "r²SCAN+rVV10 single point of a slab, with spin, in our DFT code, 3 runs (136 atoms): 232 to 1,035 s each on 32 vCPUs (AMD EPYC, Intel Xeon).", "r²SCAN+rVV10 single point of a slab in our DFT code, 3 runs (64 atoms): 108 to 124 s each on 8 vCPUs (AMD EPYC).", "r²SCAN+rVV10 single point of a slab, with spin, in our DFT code (72 atoms): 379 s on 16 vCPUs (Intel Xeon).", "potentials and band edges of a bulk crystal in our DFT code, in r²SCAN+rVV10, 2 runs (4 atoms): 4 s each on 16 vCPUs (AMD EPYC).", "r²SCAN+rVV10 relaxation of a slab in our DFT code, 2 runs (136 atoms): 355 to 721 s each on 32 vCPUs (AMD EPYC, Intel Xeon).", "r²SCAN+rVV10 relaxation of a slab in our DFT code, 2 runs (64 atoms): 76 to 79 s each on 8 vCPUs (AMD EPYC, Intel Xeon).", "energies of bare slabs, with their faces cut and relaxed, in the learned potential PET-MAD with D3, 2 runs (64 atoms): 28 to 31 s each on 4 vCPUs (AMD EPYC).", "HSE06 band edges of Ga₂AsP, at listed points and over the zone, in our DFT code (4 atoms): 11 s on 16 vCPUs (Intel Xeon).", "HSE06 band edges of MnSe, at listed points and over the zone, in our DFT code (4 atoms): 13 s on 16 vCPUs (AMD EPYC)."]}